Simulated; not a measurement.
{"property": "nucleation of a metal on a surface: a small cluster, flat against heaped", "metal": "Co", "atoms": 2, "substrate": "bare β-Si₃N₄(0001)", "series": ["Co clusters on bare β-Si₃N₄(0001), by the number of atoms", "Clusters of 2 atoms on bare β-Si₃N₄(0001), by the metal", "Clusters of 2 Co atoms, by the substrate"], "slab": "The slab was cut from the bulk crystal, with five atomic planes. Its lowest layers are held at the bulk's places, and their cut bonds are capped with H. Its top was annealed with the learned potential PET-MAD-S 1.6, and r²SCAN+rVV10 then chose among several forms. Its cell has 123 atoms. This is the cleaved face, whose threefold Si and twofold N atoms have states in the gap. The crystal's own narrow channels run straight through the slab, to its held back. So a structure in which the slab's atoms have moved far can count some of that gain as binding.", "method": "Plane-wave PAW DFT, with a dipole correction, a 2×2 k-mesh and 0.03 eV of Gaussian smearing, from which the energies are extrapolated to none. r²SCAN+rVV10 (cutoff 510 eV) chose the structures. PBEsol (510 eV) and rev-vdW-DF2 (510 eV) relaxed those again wherever they give a value, with no wider search. All are on r²SCAN+rVV10's lattice. HSE06+D3(BJ) (510 eV) gives single points on r²SCAN+rVV10's structures. In the DFT code each final energy had a search for lower electronic states with collinear spins, which doesn't try every magnetic order. There is no spin–orbit, zero-point or thermal term, and no vibrations were calculated. The free atom is in each method's lowest state, which needn't be the real atom's.", "search": "The learned potentials PET-MAD-S v1.6.0 and PET-OMat-S v1.0.0 (with D3) and a third one relaxed 350 random, grown and altered starts, and any that split or came within 4.3 Å of its periodic image was dropped. r²SCAN+rVV10 at 450 eV on a 1×1 k-mesh shifted off Γ began to relax 10 of their low structures, and went on with 5, of which 2 had the full settings. A potential also chose some of the relaxations' steps, but every structure here ends on DFT's own forces (at most 0.06 eV/Å, or 0.08 in the other relaxed methods).", "definitions": "A cluster is heaped if an atom sits on top of others, or stands over 1.2 Å above one and clearly further from the slab, so an upright one counts. Any other is called flat, and can be tilted, puckered or even three-dimensional. Either may be a saddle. One under which a bond of the slab has parted counts apart, as reacted. Reactions, alloying and defects weren't searched for. But for their difference, the energies are of the lower of flat and heaped, and a positive binding is a gain.", "known_errors": "This method missed our own marks against measurements. In r²SCAN+rVV10, dimers' binding on metals had a median error of 47% (0.09 eV; always guessing the measured median gives 34%), too strong in 6 of 14, with the right sign in 10 of 11 changes over 0.1 eV. Lone atoms' binding, nearly all on metals, had a median error of 26% (0.53 eV; always guessing the measured median gives 15%), too strong in 21 of 26, with the right sign in 48 of 62 changes over 0.1 eV. Whether the flat cluster of six is the lower gave the observed wetting in 50 of 59 pairs, and wrongly said 'wets' in 9 and 'does not wet' in 0, while guessing that metals alone are wetted gets 50. No nitride, silica or passivated face was among these. A search of twice the effort from another seed, on 25 random pairs of this sort, ended over 0.1 eV lower for 8 of 129 structures and as much higher for 1 (by at most 1.2 eV, or 11% of that one's binding against free atoms). It found 6 forms that the first hadn't, and missed 3. With a denser mesh (and a metal one layer thicker) or a wider sheet, the binding per atom of 12 clusters of four against free atoms moved by at most 0.09 eV (2%). Heaped less flat moved by at most 0.11 eV (10% of its mean size), but for one case whose new search missed the lowest heap, by 2.0 eV.", "energies_eV": {"binding per atom, against lone adatoms": {"r²SCAN+rVV10": -0.2, "PBEsol": -0.01, "rev-vdW-DF2": 0.02, "HSE06+D3(BJ)": -0.28}, "binding of the last atom, against a lone adatom": {"r²SCAN+rVV10": -0.39, "PBEsol": -0.02, "rev-vdW-DF2": 0.03, "HSE06+D3(BJ)": -0.55}, "energy per atom over the bulk metal": {"r²SCAN+rVV10": 0.5, "PBEsol": 0.71, "rev-vdW-DF2": 0.63}, "binding per atom, against free atoms": {"r²SCAN+rVV10": 4.39, "PBEsol": 5.11, "rev-vdW-DF2": 4.54, "HSE06+D3(BJ)": 3.73}}, "agreement_on_the_sign": {"binding per atom, against lone adatoms": "too close to tell, as a value is within 0.04 eV of zero"}, "forms_not_found": {"heaped": "Of the heaped structures that r²SCAN+rVV10 followed, 2 became flat."}, "structures_in_r²SCAN+rVV10": {"surface_cell_ang": [[13.16, 0.0], [-6.58, 11.4]], "flat": {"shape": "a line", "raised_atoms": 0, "distances_between_neighbours_ang": [2.38], "each_atom's_nearest_in_the_slab_ang": ["N 1.84", "N 1.92, N 2.01"], "heights_over_the_clean_slab's_highest_atom_but_H_ang": [1.0, 0.34], "largest_move_of_a_slab_atom_but_H_ang": 0.48, "bader_charge_e": 0.97, "atoms'_Hirshfeld_moments_muB": [2.2, 1.9], "moment_of_the_cell_muB": 4.0, "highest_filled_and_lowest_empty_level_on_the_mesh_from_the_vacuum_eV": [-5.32, -4.33], "binding_within_the_cluster_lifted_off_and_frozen_eV": 1.89, "binding_of_that_frozen_cluster_to_the_slab_eV": 6.9, "distance_to_its_periodic_image_ang": 10.9, "atoms_from_its_middle_ang": ["Co -0.71 -0.90 0.33", "Co 0.71 0.90 -0.33"], "nearest_slab_atoms_ang": ["N -2.00 -0.94 -0.98", "N 2.14 -0.21 -0.96", "N 0.01 2.69 -0.92", "Si 1.68 2.81 -1.02", "Si 1.21 -1.62 -0.80", "Si -2.52 0.63 -1.02", "N 2.30 2.08 -2.46", "Si -1.36 -1.70 -2.40", "Si 2.86 0.44 -2.36", "N 0.36 -1.84 -2.37", "Si -0.99 2.96 -2.29"]}}, "states_in_HSE06+D3(BJ)": {"flat": {"moment_of_the_cell_muB": 4.0, "highest_filled_and_lowest_empty_level_on_the_mesh_from_the_vacuum_eV": [-5.84, -3.73]}, "clean slab": {"band_edges_from_the_vacuum_on_a_3x3_mesh_through_Gamma_eV": [-6.75, -3.02]}}, "lone_adatom": {"binding_against_the_free_atom_eV": {"r²SCAN+rVV10": 4.59, "PBEsol": 5.12, "rev-vdW-DF2": 4.53, "HSE06+D3(BJ)": 4.0}, "in_r²SCAN+rVV10": {"each_atom's_nearest_in_the_slab_ang": ["N 1.93, N 2.05"], "heights_over_the_clean_slab's_highest_atom_but_H_ang": [0.16], "largest_move_of_a_slab_atom_but_H_ang": 0.37, "bader_charge_e": 0.79, "atoms'_Hirshfeld_moments_muB": [2.0], "moment_of_the_cell_muB": 1.0, "highest_filled_and_lowest_empty_level_on_the_mesh_from_the_vacuum_eV": [-5.47, -3.9]}}, "free_atom's_unpaired_electrons": {"r²SCAN+rVV10": 3.0, "PBEsol": 3.0, "rev-vdW-DF2": 3.0, "HSE06+D3(BJ)": 3.0}, "bulk_metal_cohesive_energy_eV": {"r²SCAN+rVV10": 4.89, "PBEsol": 5.82, "rev-vdW-DF2": 5.17}, "fcc_Co_over_the_hcp_that_is_the_reference_eV": {"r²SCAN+rVV10": -0.04, "PBEsol": 0.02, "rev-vdW-DF2": 0.02}, "clean_slab_in_r²SCAN+rVV10": {"band_edges_from_the_vacuum_on_a_3x3_mesh_through_Gamma_eV": [-6.19, -3.34]}, "run_times": ["relaxations with a learned potential, and not DFT, 5 runs (124 to 125 atoms): 1 to 17 s each on one shared H100.", "search for a cluster's structures on the learned potential PET-MAD-S v1.6.0, 2 runs (124 to 125 atoms): 489 to 696 s each on 8 vCPUs (AMD EPYC).", "search for a cluster's structures on the learned potential PET-OMat-S v1.0.0, 2 runs (124 to 125 atoms): 308 to 957 s each on 8 vCPUs (AMD EPYC).", "r²SCAN+rVV10 points of a first look at a cluster, in the DFT code, 8 runs (124 to 125 atoms): 119 to 271 s each on 8 vCPUs (AMD EPYC, Intel Xeon).", "r²SCAN+rVV10 points of a first look at a cluster (first steps chosen on PET-MAD-S v1.6.0, corrected to them), in the DFT code, 5 runs (124 to 125 atoms): 146 to 274 s each on 8 vCPUs (AMD EPYC, Intel Xeon).", "r²SCAN+rVV10 points of a first look at a cluster (first steps chosen on PET-OMat-S v1.0.0, corrected to them), in the DFT code, 5 runs (124 to 125 atoms): 114 to 451 s each on 8 vCPUs (AMD EPYC, Intel Xeon).", "r²SCAN+rVV10 points that relax a cluster (first steps chosen on PET-MAD-S v1.6.0, corrected to them), in the DFT code, 2 runs (124 to 125 atoms): 215 to 417 s each on 8 vCPUs (AMD EPYC, Intel Xeon).", "r²SCAN+rVV10 points that relax a cluster (first steps chosen on PET-OMat-S v1.0.0, corrected to them), in the DFT code, 4 runs (124 to 125 atoms): 179 to 2,038 s each on 8 vCPUs (AMD EPYC, Intel Xeon).", "r²SCAN+rVV10 points that relax a cluster, in the DFT code, 2 runs (124 to 125 atoms): 200 to 445 s each on 8 vCPUs (AMD EPYC, Intel Xeon).", "r²SCAN+rVV10 points that relax a cluster, with the search for lower states, in the DFT code, 2 runs (124 to 125 atoms): 291 to 1,011 s each on 16 vCPUs (AMD EPYC, Intel Xeon).", "r²SCAN+rVV10 points that relax a cluster, with the search for lower states (first steps chosen on PET-MAD-S v1.6.0, corrected to them), in the DFT code (125 atoms): 351 s on 16 vCPUs (AMD EPYC).", "PBEsol points that relax a cluster, with the search for lower states, in the DFT code, 2 runs (124 to 125 atoms): 219 to 406 s each on 16 vCPUs (AMD EPYC, Intel Xeon).", "rev-vdW-DF2 points that relax a cluster, with the search for lower states, in the DFT code, 2 runs (124 to 125 atoms): 216 to 506 s each on 16 vCPUs (AMD EPYC, Intel Xeon).", "HSE06+D3(BJ) single point of a cluster on its slab, with the search for lower states, in the DFT code (125 atoms): 1,708 s on 32 vCPUs (AMD EPYC).", "r²SCAN+rVV10 single points of a cluster lifted off its slab, with the search for lower states, in the DFT code (2 atoms): 616 s on 8 vCPUs (AMD EPYC 9755).", "r²SCAN+rVV10 relaxation of a clean slab (123 atoms): 102 s on 16 vCPUs (AMD EPYC).", "test of whether clusters break a slab's bonds, on the learned potential PET-MAD-S v1.6.0 (127 atoms): 284 s on 4 vCPUs (AMD EPYC).", "test of whether clusters break a slab's bonds, on the learned potential PET-OMat-S v1.0.0 (127 atoms): 215 s on 4 vCPUs (AMD EPYC).", "drawing of a cluster's random starts, 14 runs (124 to 129 atoms): 2 to 3 s each on 4 vCPUs (AMD EPYC).", "PBEsol relaxation of a clean slab, 2 runs (123 atoms): 16 to 69 s each on 16 vCPUs (AMD EPYC).", "rev-vdW-DF2 relaxation of a clean slab, 2 runs (123 atoms): 26 to 96 s each on 16 vCPUs (AMD EPYC).", "HSE06+D3(BJ) single point of a cluster on its slab, with the search for lower states, in the DFT code (124 atoms): 54 s on one H200.", "r²SCAN+rVV10 single point of a clean slab, with the search for lower states, in the DFT code (123 atoms): 106 s on 16 vCPUs (AMD EPYC).", "r²SCAN+rVV10 states of a free atom in the DFT code (1 atoms): 152 s on 8 vCPUs (AMD EPYC).", "r²SCAN+rVV10 relaxation of a bulk metal in the DFT code, 2 runs (1 to 2 atoms): 13 to 14 s each on 8 vCPUs (AMD EPYC).", "r²SCAN+rVV10 single point of a clean slab, for its band edges, in the DFT code (123 atoms): 8 s on one H200.", "PBEsol single point of a clean slab, with the search for lower states, in the DFT code (123 atoms): 71 s on 16 vCPUs (AMD EPYC).", "PBEsol states of a free atom in the DFT code (1 atoms): 52 s on 8 vCPUs (AMD EPYC).", "PBEsol relaxation of a bulk metal in the DFT code, 2 runs (1 to 2 atoms): 7 to 13 s each on 8 vCPUs (AMD EPYC).", "rev-vdW-DF2 single point of a clean slab, with the search for lower states, in the DFT code (123 atoms): 98 s on 16 vCPUs (AMD EPYC).", "rev-vdW-DF2 states of a free atom in the DFT code (1 atoms): 67 s on 8 vCPUs (AMD EPYC).", "rev-vdW-DF2 relaxation of a bulk metal in the DFT code, 2 runs (1 to 2 atoms): 10 to 15 s each on 8 vCPUs (AMD EPYC).", "HSE06+D3(BJ) single point of a clean slab, with the search for lower states, in the DFT code (123 atoms): 38 s on one H100.", "HSE06+D3(BJ) states of a free atom in the DFT code (1 atoms): 136 s on 8 vCPUs (AMD EPYC).", "HSE06+D3(BJ) single point of a clean slab, for its band edges, in the DFT code (123 atoms): 11 s on one H100."]}